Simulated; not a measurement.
{"material": "Pnma Ba₃GeO(010) on I4₁/a AgTcO₄(001)", "family": "junctions of semiconductors and insulators", "design": {"substrate": "AgTcO4", "film": "Ba3GeO", "fit": 1}, "method": "One abrupt interface between two stoichiometric slabs in vacuum, at 0 K, with the film strained to the substrate. Indices are on the axes of each space group's standard setting. Each crystal was relaxed beforehand in r²SCAN+rVV10 in VASP. The learned potential PET-MAD ranked its faces and endings, and with D3 chose the arrangement, and but for magnetic metals and some other magnets set the film's thinning and inner displacements and each slab's far face, which DFT holds as they are. r²SCAN+rVV10 in our DFT code (PAW, 480 eV, dipole correction) relaxed up to 6 Å on each side of the interface, and the same atoms of each slab alone, for up to three pairs of endings. The values are those of the pair with the highest work of separation less the cost of its two cuts, which is the potential's less what the bare slabs gain in DFT. Band edges are those of the unstrained bulk crystals in HSE06, plus any spin–orbit shift from r²SCAN in VASP, lined up by the atoms' potentials in each slab's middle, and followed to the interface along any field there.", "check_against_measurements": {"summary": "The valence offsets were compared with published measurements on 103 pairs, whatever face was measured, and the conduction offsets on 40, many of them derived from measured gaps. They were 0.91 and 0.93 eV off (root mean square). Half of the valence offsets were within 0.38 eV, but 19 missed by over 1 eV, and the worst by 3.9 eV. Sorted afterwards, those with a face that is said to be made neutral by a partly filled plane, or with a warning of a field, did no better than predicting no change, and those with a gap of over 6 eV were about 1.2 eV off. The work and the dipole are unchecked. About a fifth of the library was added after this comparison: most of its magnets, ordered alloys and semimetals, every crystal of over 24 atoms, and those with Pr, Nd or a noble gas.", "properties": {"valence offset": {"bar": "missed, with a mean error in a change of 0.92 eV, against a bar of 0.35 and 1.76 for predicting no change", "least_change_taken_as_resolved": "0.95 eV"}, "conduction offset": {"bar": "missed, with a mean error in a change of 0.70 eV, against a bar of 0.35 and 1.42 for predicting no change", "least_change_taken_as_resolved": "0.95 eV"}}}, "known_limit": "Our DFT code often warns that a k-mesh, which is shifted off Γ, lacks the crystal's symmetry. For 107 bulk crystals with that warning, the HSE06 gaps were within 0.1 eV of VASP's. Its effect on the slabs is untested.", "warnings": ["Nothing tests how far the two crystals would react in time, or whether this interface could be grown. Other faces, endings or oxygen contents can give very different values."], "caution": "Some of these results are doubtful; see the notes after them.", "substrate": {"formula": "AgTcO4", "space_group": "I4_1/a", "lattice_lengths_A": [5.227, 5.227, 11.446], "face": "(001)", "cells_in_the_ending": 1, "outer_planes_before_relaxing": "O₂, AgTc at 1.0 Å, O₂ at 1.9 Å, O₂ at 2.9 Å", "on_the_relaxed_bare_face": "each element's outermost atom lies at a depth of 0.0 Å for O, 1.0 Å for Tc and 1.1 Å for Ag", "hse06_gap_eV": 2.52, "r2scan_rvv10_gap_without_spin_orbit_coupling_eV": 1.58, "spin_orbit_coupling_included": true, "bare_ionisation_energy_eV": 7.93, "bare_electron_affinity_eV": 5.41}, "film": {"formula": "Ba3GeO", "space_group": "Pnma", "lattice_lengths_A": [7.586, 10.701, 7.507], "face": "(010)", "cells_in_the_ending": 1, "outer_planes_before_relaxing": "O, Ba₂ at 0.4 Å, Ba₂Ge₂ at 2.7 Å (the cut goes through a plane of O₂, and leaves it partly filled, with O)", "on_the_relaxed_bare_face": "each element's outermost atom lies at a depth of 0.0 Å for Ba, 0.4 Å for O and 3.0 Å for Ge", "note": "The lattice lengths are the unstrained crystal's, and the bare levels the strained film's.", "hse06_gap_eV": 0.58, "r2scan_rvv10_gap_without_spin_orbit_coupling_eV": 0.47, "spin_orbit_coupling_included": true, "bare_ionisation_energy_eV": 2.32, "bare_electron_affinity_eV": 1.74}, "fit": "1 cell of Ba₃GeO(010) on 2 of AgTcO₄(001), with [001] along [110], in 54.6 Å² and 146 atoms; the film is strained by −1.5% and −2.6% in the plane and +1.8% along its normal", "values": {"valence_offset_eV": 2.58, "conduction_offset_eV": 0.65, "work_of_separation_J_per_m2": 3.35, "shortest_distance_across_A": 1.85, "interface_dipole_eV": -3.03, "alignment": "a broken gap (type III), with the lower conduction edge in AgTcO₄ and the higher valence edge in Ba₃GeO"}, "standard_errors": {"valence_offset_eV": 0.2, "conduction_offset_eV": 0.2, "interface_dipole_eV": 0.2}, "definitions": {"valence_offset_eV": "The film's valence edge less the substrate's.", "conduction_offset_eV": "The film's conduction edge less the substrate's.", "work_of_separation_J_per_m2": "The energy to part the interface into two relaxed slabs, with the film still strained.", "shortest_distance_across_A": "The shortest distance between an atom of the substrate and one of the film.", "interface_dipole_eV": "How far joining raises the film's levels against the substrate's, from where a common vacuum level puts them.", "standard_errors": "Rough allowances for tied endings, a field in a slab, charge in r²SCAN's bands or a semimetal's gap on the k-mesh. They aren't statistical, and leave out the method's own error."}, "search": ["the learned potential PET-MAD, with D3's dispersion, relaxed 32 placings, and has a work of separation of 2.03 J/m² for this one", "AgTcO₄ ends, before relaxing and in one cell of its face, in O₂, AgTc at 1.0 Å, O₂ at 1.9 Å, O₂ at 2.9 Å", "Ba₃GeO ends, before relaxing and in one cell of its face, in O, Ba₂ at 0.4 Å, Ba₂Ge₂ at 2.7 Å (the cut goes through a plane of O₂, and leaves it partly filled, with O)"], "other_endings": [], "bonding": "shortest distance across 1.85 Å (Ge–O, the film's atom first); contacts within 1.17 times their covalent radii and 0.7 Å of both atoms' shortest: Ge–O 3.7 per nm² at 1.85–1.91 Å, Ba–O 29.3 per nm² at 2.57–2.98 Å, Ba–Ag 1.8 per nm² at 3.27 Å", "structure": {"cell_A": [[5.227, 5.227, 0.0], [-5.227, 5.227, 0.0], [0.0, 0.0, 64.0]], "symbols": "O O Ag Tc O O O O Ag Tc O O O O Ag Tc O O O O Ag Tc O O O O Ag Tc O O O O Ag Tc O O O O Ag Tc O O O O Ag Tc O O O O Ag Tc O O O O Ag Tc O O O O Ag Tc O O O O Ag Tc O O O O Ag Tc O O O O Ag Tc O O O O Ag Tc O O O O Ag Tc O O O Ba Ba Ba Ba Ge Ge Ba Ba O O Ba Ba Ba Ba Ge Ge Ba Ba O O Ba Ba Ba Ba Ge Ge Ba Ba O O Ba Ba Ba Ba Ge Ge Ba Ba O O Ba Ba Ba Ba Ge Ge Ba Ba O", "substrate_atoms": 96, "positions_from_the_learned_potential_A": [[-1.47, 6.07, 6.78], [1.46, 4.39, 6.77], [-0.0, 2.61, 7.86], [-2.62, 5.23, 7.72], [-3.44, 6.43, 8.67], [3.44, 4.03, 8.67], [0.77, 4.01, 9.76], [-0.78, 6.45, 9.76], [2.61, 2.61, 10.64], [5.23, 5.23, 10.7], [4.01, 4.47, 11.66], [-4.01, 5.98, 11.66], [1.23, 3.34, 12.65], [-1.23, 7.11, 12.65], [-2.61, 5.23, 13.61], [0.0, 2.61, 13.61], [-0.73, 9.07, 14.58], [0.73, 1.39, 14.58], [-1.88, 6.61, 15.51], [1.88, 3.84, 15.51], [0.0, 0.0, 16.48], [2.61, 2.61, 16.48], [1.39, 1.88, 17.44], [-1.39, 8.57, 17.44], [-1.39, 5.96, 18.37], [1.39, 4.5, 18.37], [0.0, 2.61, 19.34], [-2.61, 5.23, 19.34], [-3.34, 6.45, 20.3], [3.34, 4.0, 20.3], [0.73, 4.0, 21.23], [-0.73, 6.45, 21.23], [2.61, 2.61, 22.2], [0.0, 0.0, 22.2], [4.0, 4.5, 23.16], [-4.0, 5.96, 23.16], [1.08, 3.53, 25.03], [-1.47, 7.18, 24.07], [-2.66, 5.19, 24.83], [-0.21, 2.76, 25.85], [-0.91, 9.34, 25.94], [0.46, 1.86, 27.22], [-2.95, 5.93, 28.94], [2.2, 3.87, 28.31], [-4.25, 4.85, 27.04], [2.13, 2.48, 29.33], [0.68, 2.47, 30.42], [-1.8, 7.94, 30.57], [3.76, 6.07, 6.78], [-3.77, 4.39, 6.77], [-0.0, 7.84, 7.86], [2.61, 5.23, 7.72], [1.78, 6.43, 8.67], [-1.79, 4.03, 8.67], [0.77, 9.23, 9.76], [-0.78, 1.23, 9.76], [2.61, 7.84, 10.64], [-0.0, 5.23, 10.7], [-1.22, 4.47, 11.66], [1.22, 5.98, 11.66], [1.23, 8.57, 12.65], [-1.23, 1.88, 12.65], [2.61, 5.23, 13.61], [0.0, 7.84, 13.61], [-0.73, 3.84, 14.58], [0.73, 6.61, 14.58], [3.34, 6.61, 15.51], [-3.34, 3.84, 15.51], [0.0, 5.23, 16.48], [-2.61, 2.61, 16.48], [1.39, 7.11, 17.44], [-1.39, 3.34, 17.44], [3.84, 5.96, 18.37], [-3.84, 4.5, 18.37], [0.0, 7.84, 19.34], [2.61, 5.23, 19.34], [1.88, 6.45, 20.3], [-1.88, 4.0, 20.3], [0.73, 9.23, 21.23], [-0.73, 1.23, 21.23], [-2.61, 2.61, 22.2], [0.0, 5.23, 22.2], [-1.23, 4.5, 23.16], [1.23, 5.96, 23.16], [1.19, 8.55, 24.15], [-1.06, 1.74, 24.74], [2.45, 5.39, 25.15], [-0.25, 8.03, 24.99], [-1.33, 3.97, 26.47], [0.24, 6.82, 26.16], [2.74, 6.5, 27.3], [1.25, 8.53, 28.73], [-1.58, 6.14, 27.2], [1.7, 6.8, 28.63], [0.23, 5.87, 28.93], [2.7, 6.71, 30.15], [1.71, 1.75, 57.23], [-0.58, 1.85, 57.03], [-2.9, 4.8, 57.15], [1.38, 6.91, 54.83], [2.41, 2.7, 55.03], [-0.28, 9.91, 54.88], [-0.65, 4.43, 54.78], [-2.97, 4.72, 52.57], [-0.67, 1.74, 52.6], [1.87, 7.25, 52.24], [1.94, 2.11, 52.11], [1.51, 4.68, 51.73], [-0.72, 7.67, 51.73], [2.32, 7.6, 49.42], [1.58, 1.66, 49.41], [4.3, 4.78, 49.42], [-0.82, 4.87, 49.42], [-0.72, 7.67, 47.11], [1.51, 4.68, 47.1], [1.89, 2.07, 46.69], [1.89, 7.3, 46.69], [-0.72, 1.7, 46.28], [-2.96, 4.69, 46.28], [1.47, 7.0, 43.97], [2.2, 2.49, 43.97], [-0.51, 9.81, 43.97], [-0.63, 4.5, 43.97], [-2.96, 4.69, 41.66], [-0.72, 1.7, 41.66], [1.89, 7.3, 41.25], [1.89, 2.07, 41.25], [1.51, 4.68, 40.84], [-0.72, 7.67, 40.84], [2.32, 7.6, 38.53], [1.58, 1.66, 38.53], [4.3, 4.78, 38.53], [-0.82, 4.87, 38.53], [-0.72, 7.67, 36.22], [1.51, 4.68, 36.21], [1.81, 2.01, 35.94], [1.85, 7.58, 35.91], [-0.82, 2.01, 35.66], [-3.25, 4.8, 35.04], [1.69, 7.29, 32.71], [2.0, 2.2, 32.72], [3.84, 4.79, 33.66], [-0.25, 4.75, 33.55], [-1.34, 4.34, 30.45], [-0.23, 10.21, 30.47], [-3.33, 4.65, 32.23]], "relaxed_positions_A": [[-1.47, 6.07, 6.78], [1.46, 4.39, 6.77], [-0.0, 2.61, 7.86], [-2.62, 5.23, 7.72], [-3.44, 6.43, 8.67], [3.44, 4.03, 8.67], [0.77, 4.01, 9.76], [-0.78, 6.45, 9.76], [2.61, 2.61, 10.64], [5.23, 5.23, 10.7], [4.01, 4.47, 11.66], [-4.01, 5.98, 11.66], [1.23, 3.34, 12.65], [-1.23, 7.11, 12.65], [-2.61, 5.23, 13.61], [0.0, 2.61, 13.61], [-0.73, 9.07, 14.58], [0.73, 1.39, 14.58], [-1.88, 6.61, 15.51], [1.88, 3.84, 15.51], [0.0, 0.0, 16.48], [2.61, 2.61, 16.48], [1.39, 1.88, 17.44], [-1.39, 8.57, 17.44], [-1.39, 5.96, 18.37], [1.39, 4.5, 18.37], [0.0, 2.61, 19.34], [-2.61, 5.23, 19.34], [-3.34, 6.45, 20.3], [3.34, 4.0, 20.3], [0.73, 4.0, 21.23], [-0.73, 6.45, 21.23], [2.61, 2.61, 22.2], [0.0, 0.0, 22.2], [4.0, 4.5, 23.16], [-4.0, 5.96, 23.16], [1.79, 3.19, 24.56], [-1.1, 6.96, 24.21], [-2.74, 5.36, 24.94], [0.71, 2.87, 25.87], [-0.75, 8.98, 26.05], [1.49, 2.52, 27.46], [-2.36, 6.72, 29.76], [2.58, 4.63, 28.86], [-2.66, 3.48, 26.79], [1.9, 3.03, 29.37], [0.26, 2.41, 29.9], [-2.94, 8.8, 31.29], [3.76, 6.07, 6.78], [-3.77, 4.39, 6.77], [-0.0, 7.84, 7.86], [2.61, 5.23, 7.72], [1.78, 6.43, 8.67], [-1.79, 4.03, 8.67], [0.77, 9.23, 9.76], [-0.78, 1.23, 9.76], [2.61, 7.84, 10.64], [-0.0, 5.23, 10.7], [-1.22, 4.47, 11.66], [1.22, 5.98, 11.66], [1.23, 8.57, 12.65], [-1.23, 1.88, 12.65], [2.61, 5.23, 13.61], [0.0, 7.84, 13.61], [-0.73, 3.84, 14.58], [0.73, 6.61, 14.58], [3.34, 6.61, 15.51], [-3.34, 3.84, 15.51], [0.0, 5.23, 16.48], [-2.61, 2.61, 16.48], [1.39, 7.11, 17.44], [-1.39, 3.34, 17.44], [3.84, 5.96, 18.37], [-3.84, 4.5, 18.37], [0.0, 7.84, 19.34], [2.61, 5.23, 19.34], [1.88, 6.45, 20.3], [-1.88, 4.0, 20.3], [0.73, 9.23, 21.23], [-0.73, 1.23, 21.23], [-2.61, 2.61, 22.2], [0.0, 5.23, 22.2], [-1.23, 4.5, 23.16], [1.23, 5.96, 23.16], [1.24, 8.64, 23.98], [-0.51, 1.6, 25.65], [2.8, 5.43, 25.0], [0.12, 7.83, 25.04], [-0.14, 4.33, 26.15], [1.12, 6.78, 26.02], [3.1, 7.09, 28.3], [1.02, 8.34, 29.36], [-1.74, 6.02, 27.29], [1.62, 6.47, 29.13], [0.08, 5.75, 28.74], [1.82, 6.45, 31.05], [1.38, 1.22, 56.62], [-0.91, 1.33, 56.43], [-3.23, 4.27, 56.55], [1.04, 6.38, 54.23], [2.08, 2.17, 54.43], [-0.61, 9.38, 54.27], [-0.98, 3.9, 54.17], [-3.3, 4.19, 51.97], [-1.0, 1.21, 52.0], [1.54, 6.72, 51.63], [1.61, 1.58, 51.51], [1.18, 4.15, 51.13], [-1.05, 7.14, 51.12], [1.99, 7.07, 48.81], [1.25, 1.13, 48.81], [3.97, 4.25, 48.81], [-1.15, 4.34, 48.81], [-1.05, 7.14, 46.5], [1.18, 4.15, 46.5], [1.56, 1.54, 46.09], [1.56, 6.77, 46.09], [-1.05, 1.17, 45.68], [-3.29, 4.16, 45.68], [1.14, 6.47, 43.37], [1.87, 1.96, 43.37], [-0.84, 9.29, 43.37], [-0.96, 3.97, 43.37], [-3.29, 4.16, 41.06], [-1.05, 1.17, 41.06], [1.56, 6.77, 40.65], [1.56, 1.54, 40.65], [1.18, 4.15, 40.24], [-1.05, 7.14, 40.23], [1.99, 7.07, 37.92], [1.25, 1.13, 37.92], [3.97, 4.25, 37.92], [-1.15, 4.34, 37.92], [-1.05, 7.14, 35.61], [1.18, 4.15, 35.61], [1.47, 1.54, 35.28], [1.55, 6.82, 35.52], [-1.19, 1.05, 34.67], [-3.31, 4.12, 34.83], [-0.41, 7.94, 31.48], [1.2, 1.4, 32.18], [1.71, 5.02, 32.29], [-0.74, 4.64, 32.95], [-1.74, 4.04, 29.89], [-0.13, 10.59, 28.01], [-5.18, 4.53, 33.26]], "largest_force_eV_per_A": 0.042}, "notes_on_the_results": {"warnings": ["The slab of AgTcO₄ carries a field, by which its levels are put 0.20 eV lower at the interface than in its middle. The values are less sure for that.", "The slab of Ba₃GeO carries a field, by which its levels are put 0.24 eV higher at the interface than in its middle. The values are less sure for that.", "Alone, the slab of Ba₃GeO has states deep in its gap, as a face that isn't fully reconstructed does. Its bare levels, the dipole and the work may therefore be far from a real surface's, and so may the line-up where the crystals hardly bond.", "In r²SCAN's narrower gaps the two crystals' bands overlap, so charge that passes between them may make the offsets too small.", "The joined cell has rearranged, moving an atom of O in AgTcO₄ by 3.6 Å and an atom of O in Ba₃GeO by 4.4 Å, and another search could end elsewhere.", "The crystals have begun to react or mix, and the values include that. These atoms have lost at least half of their shortest bonds to their own crystal, and are bonded to the other: 2 Ba of Ba₃GeO (from O to O).", "Alone, the slab of Ba₃GeO has rearranged, moving an atom of Ba by 1.8 Å. Its bare levels are that slab's, and the work is measured against it."]}, "run_times": ["structure search with the learned potential PET-MAD and D3 (146 atoms): 507 s on 16 vCPUs (AMD EPYC).", "r²SCAN+rVV10 potentials and edges of a bulk crystal in our DFT code, 2 runs (12 to 20 atoms): 7 to 20 s each on 16 vCPUs (AMD EPYC, Intel Xeon).", "HSE06 band edges of a bulk crystal in our DFT code (12 atoms): 22 s on 16 vCPUs (Intel Xeon).", "HSE06 band edges of a bulk crystal in our DFT code (20 atoms): 7 s on 60 vCPUs (AMD EPYC).", "r²SCAN+rVV10 relaxation of a slab in our DFT code, 3 runs (96 to 146 atoms): 67 to 2,707 s each on 16 vCPUs (AMD EPYC, Intel Xeon).", "r²SCAN+rVV10 single point of a slab in our DFT code, 2 runs (96 to 146 atoms): 75 to 709 s each on 16 vCPUs (AMD EPYC, Intel Xeon).", "r²SCAN+rVV10 relaxation of a slab in our DFT code (50 atoms): 195 s on 16 vCPUs (Intel Xeon).", "r²SCAN+rVV10 single point of a slab in our DFT code (50 atoms): 215 s on 16 vCPUs (Intel Xeon)."]}